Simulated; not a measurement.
{"series": "Adsorption of NH2 on metals with adsorbed O, beyond DFT", "what_changes": "the metal, with its usual cover of O", "about": "These values are gathered from the members' own records, and the series may have further members that aren't given here. A pair of members is compared in the methods that have both. The methods disagree on it if two put it in opposite orders, each by more than any stated margin, and it's otherwise too close to tell if one is within that margin. Signs are counted likewise. A percentage is null where the mean size is within the margin. Agreement between methods doesn't show that they're right.", "quantities": [{"quantity": "adsorption energy, in eV", "methods_and_checks": ["Plane-wave PAW DFT, with one adsorbate in a periodic slab's cell. A learned potential proposed the poses, r²SCAN+rVV10 relaxed the best, and the other functionals took its lowest structure, which they relaxed again on metals and left as it was elsewhere, so another form may be lower in them. Each value is for the lowest structure found in which the adsorbate stays whole, counted from the clean slab and the free adsorbate, and is negative for binding. A member that reacted in every start, or in effect in its lowest structure, is missing. Reactions weren't searched for and no barrier was calculated, so a member with no remark on a lower product may be only metastable too. Members can also differ in their cell, as each one's coverage shows, and unlike surfaces in their slab's thickness and in how fully they're ended. The methods beyond DFT are single points on r²SCAN+rVV10's structures. The RPA takes the whole slab and PBEsol's orbitals, and rSE adds renormalised single excitations. A CCSD(T)-corrected value is RPA+rSE's on the slab, or failing that r²SCAN+rVV10's, plus CCSD(T)'s difference from it on a capped cluster."], "members": [{"member": "Mo(110), with half a layer of O in threefold hollows (2×1)", "note": "0.9 per nm²; N bonded to the surface's Mo at 2.17 Å; in r²SCAN+rVV10 its class is unchecked against measurements; in RPA its class is unchecked against measurements", "RPA": -3.32, "r²SCAN+rVV10": -3.53, "rev-vdW-DF2": -3.56, "vdW-DF2": -3.0, "RPBE": -2.85}, {"member": "Ru(0001), with a quarter layer of O in hcp hollows (2×2)", "note": "1.0 per nm²; N bonded to the surface's Ru at 2.07 Å; in r²SCAN+rVV10 its class is unchecked against measurements; in RPA its class is unchecked against measurements", "RPA": -2.83, "r²SCAN+rVV10": -3.06, "rev-vdW-DF2": -3.14, "vdW-DF2": -2.53, "RPBE": -2.41}, {"member": "W(110), with half a layer of O in threefold hollows (2×1)", "note": "0.9 per nm²; N bonded to the surface's W at 2.12 Å; in r²SCAN+rVV10 its class is unchecked against measurements; in RPA its class is unchecked against measurements", "RPA": -3.5, "r²SCAN+rVV10": -3.69, "rev-vdW-DF2": -3.73, "vdW-DF2": -3.12, "RPBE": -3.07}], "agreement": {"margin": 0.05, "all methods": {"on_each_member's_sign": {"agree": 3, "disagree": 0}, "on_each_pair's_order": {"agree": 3, "disagree": 0}}, "r²SCAN+rVV10 against RPA": {"on_each_member's_sign": {"agree": 3, "disagree": 0}, "on_each_pair's_order": {"agree": 3, "disagree": 0}, "mean_difference": -0.21, "mean_absolute_difference_as_percent_of_the_mean_size": 6.5, "mean_absolute_difference_in_changes_between_members_as_percent_of_their_mean_size": 6.0}, "rev-vdW-DF2 against RPA": {"on_each_member's_sign": {"agree": 3, "disagree": 0}, "on_each_pair's_order": {"agree": 3, "disagree": 0}, "mean_difference": -0.26, "mean_absolute_difference_as_percent_of_the_mean_size": 8.1, "mean_absolute_difference_in_changes_between_members_as_percent_of_their_mean_size": 11.9}, "vdW-DF2 against RPA": {"on_each_member's_sign": {"agree": 3, "disagree": 0}, "on_each_pair's_order": {"agree": 3, "disagree": 0}, "mean_difference": 0.333, "mean_absolute_difference_as_percent_of_the_mean_size": 10.4, "mean_absolute_difference_in_changes_between_members_as_percent_of_their_mean_size": 11.9}, "RPBE against RPA": {"on_each_member's_sign": {"agree": 3, "disagree": 0}, "on_each_pair's_order": {"agree": 3, "disagree": 0}, "mean_difference": 0.44, "mean_absolute_difference_as_percent_of_the_mean_size": 13.7, "mean_absolute_difference_in_changes_between_members_as_percent_of_their_mean_size": 7.5}}}]}